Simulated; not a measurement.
{"material": "Pnma Sr₂Ge(010) on R-3m KNdTe₂(0001)", "family": "junctions of semiconductors and insulators", "design": {"substrate": "KNdTe2", "film": "Sr2Ge", "fit": 1}, "method": "One abrupt interface between two stoichiometric slabs in vacuum, at 0 K, with the film strained to the substrate. Indices are on the axes of each space group's standard setting. Each crystal was relaxed beforehand in r²SCAN+rVV10 in VASP. The learned potential PET-MAD ranked its faces and endings, and with D3 chose the arrangement, and but for magnetic metals and some other magnets set the film's thinning and inner displacements and each slab's far face, which DFT holds as they are. r²SCAN+rVV10 in our DFT code (PAW, 480 eV, dipole correction) relaxed up to 6 Å on each side of the interface, and the same atoms of each slab alone, for up to three pairs of endings. The values are those of the pair with the highest work of separation less the cost of its two cuts, which is the potential's less what the bare slabs gain in DFT. Band edges are those of the unstrained bulk crystals in HSE06, plus any spin–orbit shift from r²SCAN in VASP, lined up by the atoms' potentials in each slab's middle, and followed to the interface along any field there.", "check_against_measurements": {"summary": "The valence offsets were compared with published measurements on 103 pairs, whatever face was measured, and the conduction offsets on 40, many of them derived from measured gaps. They were 0.91 and 0.93 eV off (root mean square). Half of the valence offsets were within 0.38 eV, but 19 missed by over 1 eV, and the worst by 3.9 eV. Sorted afterwards, those with a face that is said to be made neutral by a partly filled plane, or with a warning of a field, did no better than predicting no change, and those with a gap of over 6 eV were about 1.2 eV off. The work and the dipole are unchecked. About a fifth of the library was added after this comparison: most of its magnets, ordered alloys and semimetals, every crystal of over 24 atoms, and those with Pr, Nd or a noble gas.", "properties": {"valence offset": {"bar": "missed, with a mean error in a change of 0.92 eV, against a bar of 0.35 and 1.76 for predicting no change", "least_change_taken_as_resolved": "0.95 eV"}, "conduction offset": {"bar": "missed, with a mean error in a change of 0.70 eV, against a bar of 0.35 and 1.42 for predicting no change", "least_change_taken_as_resolved": "0.95 eV"}}}, "warnings": ["The 4f electrons of Nd are held in the core, as for a trivalent atom, by pslibrary's PAW files with an added f projector that was set by agreement with VASP.", "In real KNdTe₂, 4f levels can lie inside this gap, which may then be narrower, and neither code has them.", "Nothing tests how far the two crystals would react in time, or whether this interface could be grown. Other faces, endings or oxygen contents can give very different values."], "caution": "Some of these results are doubtful; see the notes after them.", "substrate": {"formula": "KNdTe2", "space_group": "R-3m", "lattice_lengths_A": [4.596, 4.596, 24.346], "face": "(0001)", "cells_in_the_ending": 2, "outer_planes_before_relaxing": "K, Te₂ at 2.3 Å", "on_the_relaxed_bare_face": "each element's outermost atom lies at a depth of 0.0 Å for K, 1.9 Å for Te and 3.7 Å for Nd", "hse06_gap_eV": 1.59, "r2scan_rvv10_gap_without_spin_orbit_coupling_eV": 1.52, "spin_orbit_coupling_included": true, "bare_ionisation_energy_eV": 2.23, "bare_electron_affinity_eV": 0.64}, "film": {"formula": "Sr2Ge", "space_group": "Pnma", "lattice_lengths_A": [8.11, 5.14, 9.569], "face": "(010)", "cells_in_the_ending": 1, "outer_planes_before_relaxing": "Sr₄Ge₂, Sr₄Ge₂ at 2.6 Å", "on_the_relaxed_bare_face": "each element's outermost atom lies at a depth of 0.0 Å for Sr and 0.6 Å for Ge", "note": "The lattice lengths are the unstrained crystal's, and the bare levels the strained film's.", "hse06_gap_eV": 0.78, "r2scan_rvv10_gap_without_spin_orbit_coupling_eV": 0.64, "spin_orbit_coupling_included": true, "bare_ionisation_energy_eV": 3.13, "bare_electron_affinity_eV": 2.35}, "fit": "1 cell of Sr₂Ge(010) on 4 of KNdTe₂(0001), with [100] along [1-100], in 73.2 Å² and 102 atoms; the film is strained by −1.9% and −4.0% in the plane and +2.2% along its normal", "values": {"valence_offset_eV": 1.33, "conduction_offset_eV": 0.52, "work_of_separation_J_per_m2": 0.42, "shortest_distance_across_A": 3.26, "interface_dipole_eV": 2.23, "alignment": "staggered (type II), with the lower conduction edge in KNdTe₂ and the higher valence edge in Sr₂Ge"}, "standard_errors": {"valence_offset_eV": 0.2, "conduction_offset_eV": 0.2, "interface_dipole_eV": 0.2}, "definitions": {"valence_offset_eV": "The film's valence edge less the substrate's.", "conduction_offset_eV": "The film's conduction edge less the substrate's.", "work_of_separation_J_per_m2": "The energy to part the interface into two relaxed slabs, with the film still strained.", "shortest_distance_across_A": "The shortest distance between an atom of the substrate and one of the film.", "interface_dipole_eV": "How far joining raises the film's levels against the substrate's, from where a common vacuum level puts them.", "standard_errors": "Rough allowances for tied endings, a field in a slab, charge in r²SCAN's bands or a semimetal's gap on the k-mesh. They aren't statistical, and leave out the method's own error."}, "search": ["the learned potential PET-MAD, with D3's dispersion, relaxed 32 placings, and has a work of separation of 0.50 J/m² for this one", "KNdTe₂(0001) is made neutral by a partly filled outer plane, and ends, before relaxing and in 2 cells of its face, in K, Te₂ at 2.3 Å", "Sr₂Ge ends, before relaxing and in one cell of its face, in Sr₄Ge₂, Sr₄Ge₂ at 2.6 Å", "the potential has no spin, and was given La in place of Nd"], "other_endings": [], "bonding": "shortest distance across 3.26 Å (Sr–Te, the film's atom first); contacts within 1.17 times their covalent radii and 0.7 Å of both atoms' shortest: Sr–Te 4.1 per nm² at 3.26–3.80 Å, Ge–K 2.7 per nm² at 3.31–3.45 Å, Sr–K 4.1 per nm² at 3.58–3.99 Å", "structure": {"cell_A": [[-6.893, -3.98, 0.0], [4.596, -7.96, 0.0], [0.0, 0.0, 61.44]], "symbols": "K Te Te Nd Nd Te Te K K Te Te Nd Nd Te Te K K Te Te Nd Nd Te Te K K Te Te Nd Nd Te Te K K Te Te Nd Nd Te Te K K Te Te Nd Nd Te Te K Sr Sr Sr Sr Ge Ge Sr Sr Sr Sr Ge Ge Sr Sr Sr Sr Ge Ge Sr Sr Sr Sr Ge Ge Sr Sr Sr Sr Ge Ge Sr Sr Sr Sr Ge Ge Sr Sr Sr Sr Ge Ge Sr Sr Sr Sr Ge Ge Sr Sr Sr Sr Ge Ge", "substrate_atoms": 48, "positions_from_the_learned_potential_A": [[-2.32, -4.0, 6.8], [-4.62, -5.32, 8.75], [0.02, -5.3, 8.73], [0.02, -2.65, 10.56], [-2.32, -6.65, 10.56], [-2.3, -3.98, 12.37], [2.3, -3.98, 12.37], [-0.0, -5.31, 14.66], [-4.6, -5.31, 14.66], [-2.3, -6.63, 16.95], [0.0, -2.65, 16.95], [2.3, -3.98, 18.72], [-2.3, -3.98, 18.72], [-0.0, -5.31, 20.49], [-4.6, -5.31, 20.49], [-0.0, -2.65, 22.78], [-2.3, -6.63, 22.78], [-2.3, -3.98, 25.06], [-4.6, -7.96, 25.06], [-4.6, -5.31, 26.86], [-0.0, -5.3, 26.85], [-0.07, -2.61, 28.71], [-2.4, -6.76, 28.82], [-2.28, -4.14, 30.79], [-0.02, -7.98, 6.8], [-2.32, -9.3, 8.75], [-2.28, -1.32, 8.73], [2.31, -6.63, 10.56], [-4.62, -2.67, 10.56], [-0.0, -7.96, 12.37], [4.6, -7.96, 12.37], [2.3, -9.29, 14.66], [-2.3, -9.29, 14.66], [0.0, -10.61, 16.95], [2.3, -6.63, 16.95], [4.6, -7.96, 18.72], [-0.0, -7.96, 18.72], [2.3, -9.29, 20.49], [-2.3, -9.29, 20.49], [2.3, -6.63, 22.78], [-0.0, -10.61, 22.78], [0.0, -7.96, 25.06], [-2.3, -11.94, 25.06], [-2.27, -9.31, 26.83], [2.28, -9.26, 26.86], [2.39, -6.49, 28.69], [-4.6, -2.73, 28.7], [0.26, -7.97, 30.44], [0.63, -10.19, 53.87], [3.53, -7.26, 53.87], [-2.18, -7.21, 54.64], [0.12, -3.22, 54.63], [-4.41, -5.27, 54.03], [0.67, -6.13, 54.04], [-2.0, -5.07, 51.63], [2.05, -4.14, 51.63], [0.76, -7.69, 51.45], [-5.73, -4.41, 51.45], [-1.58, -1.94, 51.68], [-1.92, -9.31, 51.68], [-3.88, -2.29, 48.91], [3.51, -7.14, 48.91], [-2.12, -7.63, 48.91], [-0.21, -2.95, 48.91], [-4.29, -5.43, 48.91], [0.58, -5.93, 48.91], [-2.04, -5.06, 46.28], [2.05, -4.18, 46.28], [0.79, -7.68, 46.28], [-5.71, -4.4, 46.28], [-1.64, -1.91, 46.28], [-1.92, -9.38, 46.29], [-3.88, -2.29, 43.66], [3.51, -7.14, 43.66], [-2.12, -7.63, 43.66], [-0.21, -2.95, 43.66], [-4.29, -5.43, 43.66], [0.58, -5.93, 43.66], [-2.04, -5.06, 41.03], [2.05, -4.18, 41.03], [0.79, -7.68, 41.03], [-5.71, -4.4, 41.03], [-1.64, -1.91, 41.03], [-1.92, -9.38, 41.03], [-3.88, -2.29, 38.4], [3.51, -7.14, 38.4], [-2.12, -7.63, 38.4], [-0.21, -2.95, 38.4], [-4.29, -5.43, 38.4], [0.58, -5.93, 38.4], [-1.98, -4.98, 35.78], [1.99, -4.06, 35.29], [0.86, -7.57, 35.8], [-5.75, -4.49, 35.88], [-1.65, -1.86, 35.89], [-1.87, -9.36, 35.64], [-3.87, -2.34, 33.7], [3.74, -7.53, 33.19], [-1.95, -7.33, 33.04], [1.84, -3.83, 30.96], [-4.32, -5.41, 33.3], [0.89, -6.1, 33.08]], "relaxed_positions_A": [[-2.32, -4.0, 6.8], [-4.62, -5.32, 8.75], [0.02, -5.3, 8.73], [0.02, -2.65, 10.56], [-2.32, -6.65, 10.56], [-2.3, -3.98, 12.37], [2.3, -3.98, 12.37], [0.0, -5.31, 14.66], [-4.6, -5.31, 14.66], [-2.3, -6.63, 16.95], [0.0, -2.65, 16.95], [2.3, -3.98, 18.72], [-2.3, -3.98, 18.72], [0.0, -5.31, 20.49], [-4.6, -5.31, 20.49], [0.0, -2.65, 22.78], [-2.3, -6.63, 22.78], [-2.3, -3.98, 25.06], [-4.6, -7.96, 25.06], [-4.6, -5.32, 26.82], [0.0, -5.3, 26.83], [-0.05, -2.63, 28.61], [-2.38, -6.72, 28.66], [-2.33, -4.17, 30.79], [-0.02, -7.98, 6.8], [-2.32, -9.3, 8.75], [-2.28, -1.32, 8.73], [2.31, -6.63, 10.56], [-4.62, -2.67, 10.56], [0.0, -7.96, 12.37], [4.6, -7.96, 12.37], [2.3, -9.29, 14.66], [-2.3, -9.29, 14.66], [0.0, -10.61, 16.95], [2.3, -6.63, 16.95], [4.6, -7.96, 18.72], [0.0, -7.96, 18.72], [2.3, -9.29, 20.49], [-2.3, -9.29, 20.49], [2.3, -6.63, 22.78], [0.0, -10.61, 22.78], [0.0, -7.96, 25.06], [-2.3, -11.94, 25.06], [-2.27, -9.3, 26.8], [2.28, -9.26, 26.82], [2.37, -6.52, 28.55], [-4.59, -2.71, 28.56], [0.25, -7.97, 30.41], [0.64, -10.17, 53.96], [3.55, -7.24, 53.96], [-2.16, -7.19, 54.73], [0.14, -3.2, 54.72], [-4.4, -5.26, 54.12], [0.69, -6.12, 54.13], [-1.99, -5.06, 51.72], [2.07, -4.12, 51.72], [0.78, -7.68, 51.54], [-5.71, -4.39, 51.54], [-1.56, -1.92, 51.76], [-1.9, -9.29, 51.76], [-3.86, -2.27, 49.0], [3.53, -7.13, 49.0], [-2.1, -7.61, 49.0], [-0.19, -2.93, 49.0], [-4.27, -5.42, 49.0], [0.6, -5.91, 49.0], [-2.02, -5.04, 46.37], [2.06, -4.16, 46.37], [0.8, -7.67, 46.37], [-5.7, -4.38, 46.37], [-1.62, -1.9, 46.37], [-1.9, -9.36, 46.37], [-3.86, -2.27, 43.74], [3.53, -7.13, 43.74], [-2.1, -7.61, 43.74], [-0.19, -2.93, 43.74], [-4.27, -5.42, 43.74], [0.6, -5.91, 43.74], [-2.02, -5.04, 41.12], [2.06, -4.16, 41.12], [0.8, -7.67, 41.12], [-5.7, -4.38, 41.11], [-1.62, -1.9, 41.12], [-1.9, -9.36, 41.12], [-3.86, -2.27, 38.49], [3.53, -7.13, 38.49], [-2.1, -7.61, 38.49], [-0.19, -2.93, 38.49], [-4.27, -5.42, 38.49], [0.6, -5.91, 38.49], [-1.97, -4.96, 35.89], [1.96, -4.05, 35.36], [0.87, -7.56, 35.9], [-5.72, -4.48, 35.96], [-1.61, -1.84, 35.95], [-1.87, -9.36, 35.7], [-3.84, -2.33, 33.79], [3.75, -7.54, 33.35], [-1.95, -7.35, 33.17], [1.76, -3.77, 31.07], [-4.33, -5.42, 33.31], [0.91, -6.14, 33.09]], "largest_force_eV_per_A": 0.019}, "notes_on_the_results": {"warnings": ["KNdTe₂'s bare levels, and so the dipole, are those of its partly filled plane, and may be far from a real surface's. So may the line-up, where the crystals hardly bond.", "In r²SCAN's narrower gaps the two crystals' bands overlap, so charge that passes between them may make the offsets too small.", "The joined cell has rearranged, moving an atom of Sr in Sr₂Ge by 3.0 Å, and another search could end elsewhere."]}, "run_times": ["structure search with the learned potential PET-MAD and D3 (102 atoms): 170 s on 16 vCPUs (AMD EPYC).", "r²SCAN+rVV10 potentials and edges of a bulk crystal in our DFT code, 2 runs (4 to 12 atoms): 5 to 7 s each on 16 vCPUs (AMD EPYC).", "HSE06 band edges of a bulk crystal in our DFT code (4 atoms): 37 s on 16 vCPUs (AMD EPYC).", "HSE06 band edges of a bulk crystal in our DFT code (12 atoms): 15 s on 16 vCPUs (Intel Xeon).", "r²SCAN+rVV10 relaxation of a slab in our DFT code, 3 runs (48 to 102 atoms): 101 to 284 s each on 16 vCPUs (Intel Xeon).", "r²SCAN+rVV10 single point of a slab in our DFT code, 3 runs (48 to 102 atoms): 44 to 131 s each on 16 vCPUs (Intel Xeon)."]}